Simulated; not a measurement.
{"series": "On fluorinated β-Ga₂O₃(010), with 11.6 F per nm², one Ga atom takes 2 of a neutral base", "what_changes": "the ligand", "about": "These values are gathered from the members' own records, and the series may have further members that aren't given here. A pair of members is compared in the methods that have both. The methods disagree on it if two put it in opposite orders, each by more than any stated margin, and it's otherwise too close to tell if one is within that margin. Signs are counted likewise. A percentage is null where the mean size is within the margin. Agreement between methods doesn't show that they're right.", "quantities": [{"quantity": "the energy to take up the last ligand, in eV", "methods_and_checks": ["A model of a step in thermal atomic layer etching. Materials and reagents are varied systematically, so this pair needn't be a known or workable etch. Each value is the energy of its equation's right side less the left, so a large positive one is a very unfavourable step. What isn't in square brackets is a gas. Each gas is the one written molecule, though some would condense or form dimers, as those of Al and Ga do strongly. Plane-wave PAW DFT, with no zero-point terms. Learned potentials proposed the structures, r²SCAN+rVV10 converged them, and any other method is a single point on those. RPBE has no dispersion term, so can put a state that dispersion binds, as it does a large adsorbed molecule, far too high. This sort of step hasn't been checked against measurements on surfaces. With two or more ligands on the atom, one search alone can miss a far lower form. "], "members": [{"member": "CH₃CN", "note": "[Ga with 1 CH₃CN] + CH₃CN → [Ga with 2 CH₃CN]. With 2 CH₃CN, 1 of the surface's own F has gone to a new site, and that state's energy includes this, on which the methods can differ much. By a learned potential, the surface with 2 CH₃CN on its Ga atom is metastable by about 0.8 eV. The whole face can rebuild to a lower form.", "r²SCAN+rVV10": -0.39, "HSE06-D3(BJ)": -0.33, "rev-vdW-DF2": -0.18, "RPBE": 0.7, "ωB97M-V": -0.3}, {"member": "CO", "note": "[Ga with 1 CO] + CO → [Ga with 2 CO]. By a learned potential, the surface with 2 CO on its Ga atom is metastable by about 1.1 eV. The whole face can rebuild to a lower form.", "r²SCAN+rVV10": 0.18, "HSE06-D3(BJ)": 0.29, "rev-vdW-DF2": 0.32, "RPBE": 0.86, "ωB97M-V": 0.42}, {"member": "NH₃", "note": "[Ga with 1 NH₃] + NH₃ → [Ga with 2 NH₃]. With 2 NH₃, 1 of the surface's own F has gone to a new site, and that state's energy includes this, on which the methods can differ much. By a learned potential, the surface with 2 NH₃ on its Ga atom is metastable by about 1.2 eV. The whole face can rebuild to a lower form.", "r²SCAN+rVV10": -0.37, "HSE06-D3(BJ)": -0.33, "rev-vdW-DF2": -0.23, "RPBE": 0.34, "ωB97M-V": -0.24}, {"member": "NMe₃", "note": "One of its states wasn't found as a sound minimum, though it may have one."}, {"member": "N₂H₄", "note": "[Ga with 1 N₂H₄] + N₂H₄ → [Ga with 2 N₂H₄]. With 2 N₂H₄, 1 of the surface's own F has gone to a new site, and that state's energy includes this, on which the methods can differ much. By a learned potential, the surface with 2 N₂H₄ on its Ga atom is metastable by about 0.7 eV. The whole face can rebuild to a lower form.", "r²SCAN+rVV10": -1.35, "HSE06-D3(BJ)": -1.19, "rev-vdW-DF2": -1.08, "RPBE": -0.06, "ωB97M-V": -1.23}, {"member": "PEt₃", "note": "One of its states wasn't found as a sound minimum, though it may have one."}, {"member": "PMe₃", "note": "One of its states wasn't found as a sound minimum, though it may have one."}, {"member": "THF", "note": "[Ga with 1 THF] + THF → [Ga with 2 THF]. With 2 THF, 2 of the surface's own F have gone to new sites, and that state's energy includes this, on which the methods can differ much. THF is tetrahydrofuran. By a learned potential, the surface with 2 THF on its Ga atom is metastable by about 1.3 eV. The whole face can rebuild to a lower form.", "r²SCAN+rVV10": -0.17, "HSE06-D3(BJ)": -0.2, "rev-vdW-DF2": -0.14, "RPBE": 0.4, "ωB97M-V": -0.11}, {"member": "py", "note": "[Ga with 1 py] + pyridine → [Ga with 2 py]. With 2 py, 2 of the surface's own F have gone to new sites, and that state's energy includes this, on which the methods can differ much. py is pyridine. By a learned potential, the surface with 2 py on its Ga atom is metastable by about 1.5 eV. The whole face can rebuild to a lower form. Its own record lists a doubt.", "r²SCAN+rVV10": -0.34, "HSE06-D3(BJ)": -0.46, "rev-vdW-DF2": -0.37, "RPBE": 0.13, "ωB97M-V": -0.26}], "agreement": {"margin": 0.03, "all methods but RPBE": {"on_each_member's_sign": {"agree": 6, "disagree": 0}, "on_each_pair's_order": {"agree": 12, "disagree": 2, "too_close_to_tell": 1}}, "all methods": {"on_each_member's_sign": {"agree": 2, "disagree": 4}, "on_each_pair's_order": {"agree": 11, "disagree": 3, "too_close_to_tell": 1}}, "HSE06-D3(BJ) against r²SCAN+rVV10": {"on_each_member's_sign": {"agree": 6, "disagree": 0}, "on_each_pair's_order": {"agree": 12, "disagree": 1, "too_close_to_tell": 2}, "mean_difference": 0.0367, "mean_absolute_difference_as_percent_of_the_mean_size": 18.6, "mean_absolute_difference_in_changes_between_members_as_percent_of_their_mean_size": 22.1}, "rev-vdW-DF2 against r²SCAN+rVV10": {"on_each_member's_sign": {"agree": 6, "disagree": 0}, "on_each_pair's_order": {"agree": 12, "disagree": 1, "too_close_to_tell": 2}, "mean_difference": 0.127, "mean_absolute_difference_as_percent_of_the_mean_size": 29.3, "mean_absolute_difference_in_changes_between_members_as_percent_of_their_mean_size": 24.5}, "ωB97M-V against r²SCAN+rVV10": {"on_each_member's_sign": {"agree": 6, "disagree": 0}, "on_each_pair's_order": {"agree": 13, "disagree": 0, "too_close_to_tell": 2}, "mean_difference": 0.12, "mean_absolute_difference_as_percent_of_the_mean_size": 25.7, "mean_absolute_difference_in_changes_between_members_as_percent_of_their_mean_size": 12.9}, "RPBE against r²SCAN+rVV10": {"on_each_member's_sign": {"agree": 2, "disagree": 4}, "on_each_pair's_order": {"agree": 11, "disagree": 2, "too_close_to_tell": 2}, "mean_difference": 0.802, "mean_absolute_difference_as_percent_of_the_mean_size": 171.8, "mean_absolute_difference_in_changes_between_members_as_percent_of_their_mean_size": 68.2}}}, {"quantity": "the energy for the atom to leave with its ligands, in eV", "methods_and_checks": ["A model of a step in thermal atomic layer etching. Materials and reagents are varied systematically, so this pair needn't be a known or workable etch. Each value is the energy of its equation's right side less the left, so a large positive one is a very unfavourable step. What isn't in square brackets is a gas. Each gas is the one written molecule, though some would condense or form dimers, as those of Al and Ga do strongly. Plane-wave PAW DFT, with no zero-point terms. Learned potentials proposed the structures, r²SCAN+rVV10 converged them, and any other method is a single point on those. RPBE has no dispersion term, so can put a state that dispersion binds, as it does a large adsorbed molecule, far too high. This sort of step hasn't been checked against measurements on surfaces. With two or more ligands on the atom, one search alone can miss a far lower form. "], "members": [{"member": "CH₃CN", "note": "[Ga with 2 CH₃CN] → [vacancy] + GaF₃(CH₃CN)₂. With 2 CH₃CN, 1 of the surface's own F has gone to a new site, and that state's energy includes this, on which the methods can differ much. By a learned potential, the surface with 2 CH₃CN on its Ga atom is metastable by about 0.8 eV. In r²SCAN+rVV10 the vacancy can heal by 1.2 eV. The whole face can rebuild to a lower form.", "r²SCAN+rVV10": 5.19, "HSE06-D3(BJ)": 4.61, "rev-vdW-DF2": 4.07, "RPBE": 1.22, "ωB97M-V": 5.07}, {"member": "CO", "note": "[Ga with 2 CO] → [vacancy] + GaF₃(CO)₂. By a learned potential, the surface with 2 CO on its Ga atom is metastable by about 1.1 eV. In r²SCAN+rVV10 the vacancy can heal by 1.2 eV. The whole face can rebuild to a lower form.", "r²SCAN+rVV10": 4.62, "HSE06-D3(BJ)": 3.93, "rev-vdW-DF2": 3.57, "RPBE": 1.16, "ωB97M-V": 4.36}, {"member": "NH₃", "note": "[Ga with 2 NH₃] → [vacancy] + GaF₃(NH₃)₂. With 2 NH₃, 1 of the surface's own F has gone to a new site, and that state's energy includes this, on which the methods can differ much. By a learned potential, the surface with 2 NH₃ on its Ga atom is metastable by about 1.2 eV. In r²SCAN+rVV10 the vacancy can heal by 1.2 eV. The whole face can rebuild to a lower form.", "r²SCAN+rVV10": 4.8, "HSE06-D3(BJ)": 4.27, "rev-vdW-DF2": 3.77, "RPBE": 1.41, "ωB97M-V": 4.65}, {"member": "NMe₃", "note": "One of its states wasn't found as a sound minimum, though it may have one."}, {"member": "N₂H₄", "note": "[Ga with 2 N₂H₄] → [vacancy] + GaF₃(N₂H₄)₂. With 2 N₂H₄, 1 of the surface's own F has gone to a new site, and that state's energy includes this, on which the methods can differ much. By a learned potential, the surface with 2 N₂H₄ on its Ga atom is metastable by about 0.7 eV. In r²SCAN+rVV10 the vacancy can heal by 1.2 eV. The whole face can rebuild to a lower form.", "r²SCAN+rVV10": 5.69, "HSE06-D3(BJ)": 5.09, "rev-vdW-DF2": 4.58, "RPBE": 1.73, "ωB97M-V": 5.6}, {"member": "PEt₃", "note": "One of its states wasn't found as a sound minimum, though it may have one."}, {"member": "PMe₃", "note": "One of its states wasn't found as a sound minimum, though it may have one."}, {"member": "THF", "note": "[Ga with 2 THF] → [vacancy] + GaF₃(THF)₂. With 2 THF, 2 of the surface's own F have gone to new sites, and that state's energy includes this, on which the methods can differ much. By a learned potential, the surface with 2 THF on its Ga atom is metastable by about 1.3 eV. In r²SCAN+rVV10 the vacancy can heal by 1.2 eV. The whole face can rebuild to a lower form.", "r²SCAN+rVV10": 4.62, "HSE06-D3(BJ)": 4.21, "rev-vdW-DF2": 3.72, "RPBE": 1.35, "ωB97M-V": 4.59}, {"member": "py", "note": "[Ga with 2 py] → [vacancy] + GaF₃(py)₂. With 2 py, 2 of the surface's own F have gone to new sites, and that state's energy includes this, on which the methods can differ much. By a learned potential, the surface with 2 py on its Ga atom is metastable by about 1.5 eV. In r²SCAN+rVV10 the vacancy can heal by 1.2 eV. The whole face can rebuild to a lower form. Its own record lists a doubt.", "r²SCAN+rVV10": 4.67, "HSE06-D3(BJ)": 4.3, "rev-vdW-DF2": 3.82, "RPBE": 1.4, "ωB97M-V": 4.62}], "agreement": {"margin": 0.03, "all methods but RPBE": {"on_each_member's_sign": {"agree": 6, "disagree": 0}, "on_each_pair's_order": {"agree": 12, "disagree": 1, "too_close_to_tell": 2}}, "all methods": {"on_each_member's_sign": {"agree": 6, "disagree": 0}, "on_each_pair's_order": {"agree": 9, "disagree": 4, "too_close_to_tell": 2}}, "HSE06-D3(BJ) against r²SCAN+rVV10": {"on_each_member's_sign": {"agree": 6, "disagree": 0}, "on_each_pair's_order": {"agree": 13, "disagree": 0, "too_close_to_tell": 2}, "mean_difference": -0.53, "mean_absolute_difference_as_percent_of_the_mean_size": 10.7, "mean_absolute_difference_in_changes_between_members_as_percent_of_their_mean_size": 30.9}, "rev-vdW-DF2 against r²SCAN+rVV10": {"on_each_member's_sign": {"agree": 6, "disagree": 0}, "on_each_pair's_order": {"agree": 13, "disagree": 1, "too_close_to_tell": 1}, "mean_difference": -1.01, "mean_absolute_difference_as_percent_of_the_mean_size": 20.5, "mean_absolute_difference_in_changes_between_members_as_percent_of_their_mean_size": 27.8}, "ωB97M-V against r²SCAN+rVV10": {"on_each_member's_sign": {"agree": 6, "disagree": 0}, "on_each_pair's_order": {"agree": 12, "disagree": 0, "too_close_to_tell": 3}, "mean_difference": -0.117, "mean_absolute_difference_as_percent_of_the_mean_size": 2.4, "mean_absolute_difference_in_changes_between_members_as_percent_of_their_mean_size": 20.6}, "RPBE against r²SCAN+rVV10": {"on_each_member's_sign": {"agree": 6, "disagree": 0}, "on_each_pair's_order": {"agree": 10, "disagree": 3, "too_close_to_tell": 2}, "mean_difference": -3.55, "mean_absolute_difference_as_percent_of_the_mean_size": 72.1, "mean_absolute_difference_in_changes_between_members_as_percent_of_their_mean_size": 78.4}}}, {"quantity": "the energy of the whole removal from this site, in eV", "methods_and_checks": ["A model of a step in thermal atomic layer etching. Materials and reagents are varied systematically, so this pair needn't be a known or workable etch. Each value is the energy of its equation's right side less the left, so a large positive one is a very unfavourable step. What isn't in square brackets is a gas. Each gas is the one written molecule, though some would condense or form dimers, as those of Al and Ga do strongly. Plane-wave PAW DFT, with no zero-point terms. Learned potentials proposed the structures, r²SCAN+rVV10 converged them, and any other method is a single point on those. RPBE has no dispersion term, so can put a state that dispersion binds, as it does a large adsorbed molecule, far too high. This sort of step hasn't been checked against measurements on surfaces. With two or more ligands on the atom, one search alone can miss a far lower form. "], "members": [{"member": "CH₃CN", "note": "[surface] + 2 CH₃CN → [vacancy] + GaF₃(CH₃CN)₂. In r²SCAN+rVV10 the vacancy can heal by 1.2 eV. The whole face can rebuild to a lower form.", "r²SCAN+rVV10": 3.25, "HSE06-D3(BJ)": 2.77, "rev-vdW-DF2": 2.55, "RPBE": 1.2, "ωB97M-V": 3.3}, {"member": "CO", "note": "[surface] + 2 CO → [vacancy] + GaF₃(CO)₂. In r²SCAN+rVV10 the vacancy can heal by 1.2 eV. The whole face can rebuild to a lower form.", "r²SCAN+rVV10": 3.96, "HSE06-D3(BJ)": 3.47, "rev-vdW-DF2": 3.19, "RPBE": 1.72, "ωB97M-V": 4.07}, {"member": "NH₃", "note": "[surface] + 2 NH₃ → [vacancy] + GaF₃(NH₃)₂. In r²SCAN+rVV10 the vacancy can heal by 1.2 eV. The whole face can rebuild to a lower form.", "r²SCAN+rVV10": 2.22, "HSE06-D3(BJ)": 1.78, "rev-vdW-DF2": 1.56, "RPBE": 0.29, "ωB97M-V": 2.29}, {"member": "NMe₃", "note": "[surface] + 2 NMe₃ → [vacancy] + GaF₃(NMe₃)₂. In r²SCAN+rVV10 the vacancy can heal by 1.2 eV. The whole face can rebuild to a lower form.", "r²SCAN+rVV10": 1.77, "HSE06-D3(BJ)": 1.5, "rev-vdW-DF2": 1.22, "RPBE": 0.44, "ωB97M-V": 1.83}, {"member": "N₂H₄", "note": "[surface] + 2 N₂H₄ → [vacancy] + GaF₃(N₂H₄)₂. In r²SCAN+rVV10 the vacancy can heal by 1.2 eV. The whole face can rebuild to a lower form.", "r²SCAN+rVV10": 2.02, "HSE06-D3(BJ)": 1.71, "rev-vdW-DF2": 1.42, "RPBE": 0.29, "ωB97M-V": 2.17}, {"member": "PEt₃", "note": "[surface] + 2 PEt₃ → [vacancy] + GaF₃(PEt₃)₂. In r²SCAN+rVV10 the vacancy can heal by 1.2 eV. The whole face can rebuild to a lower form.", "r²SCAN+rVV10": 2.15, "HSE06-D3(BJ)": 1.69, "rev-vdW-DF2": 1.5, "RPBE": 0.53, "ωB97M-V": 2.33}, {"member": "PMe₃", "note": "[surface] + 2 PMe₃ → [vacancy] + GaF₃(PMe₃)₂. In r²SCAN+rVV10 the vacancy can heal by 1.2 eV. The whole face can rebuild to a lower form.", "r²SCAN+rVV10": 2.33, "HSE06-D3(BJ)": 1.85, "rev-vdW-DF2": 1.66, "RPBE": 0.47, "ωB97M-V": 2.52}, {"member": "THF", "note": "[surface] + 2 THF → [vacancy] + GaF₃(THF)₂. In r²SCAN+rVV10 the vacancy can heal by 1.2 eV. The whole face can rebuild to a lower form.", "r²SCAN+rVV10": 2.57, "HSE06-D3(BJ)": 2.29, "rev-vdW-DF2": 1.99, "RPBE": 1.1, "ωB97M-V": 2.61}, {"member": "py", "note": "[surface] + 2 pyridine → [vacancy] + GaF₃(py)₂. In r²SCAN+rVV10 the vacancy can heal by 1.2 eV. The whole face can rebuild to a lower form. Its own record lists a doubt.", "r²SCAN+rVV10": 2.17, "HSE06-D3(BJ)": 1.77, "rev-vdW-DF2": 1.52, "RPBE": 0.48, "ωB97M-V": 2.24}], "agreement": {"margin": 0.03, "all methods but RPBE": {"on_each_member's_sign": {"agree": 9, "disagree": 0}, "on_each_pair's_order": {"agree": 32, "disagree": 2, "too_close_to_tell": 2}}, "all methods": {"on_each_member's_sign": {"agree": 9, "disagree": 0}, "on_each_pair's_order": {"agree": 26, "disagree": 6, "too_close_to_tell": 4}}, "HSE06-D3(BJ) against r²SCAN+rVV10": {"on_each_member's_sign": {"agree": 9, "disagree": 0}, "on_each_pair's_order": {"agree": 33, "disagree": 0, "too_close_to_tell": 3}, "mean_difference": -0.401, "mean_absolute_difference_as_percent_of_the_mean_size": 16.1, "mean_absolute_difference_in_changes_between_members_as_percent_of_their_mean_size": 14.0}, "rev-vdW-DF2 against r²SCAN+rVV10": {"on_each_member's_sign": {"agree": 9, "disagree": 0}, "on_each_pair's_order": {"agree": 35, "disagree": 0, "too_close_to_tell": 1}, "mean_difference": -0.648, "mean_absolute_difference_as_percent_of_the_mean_size": 26.0, "mean_absolute_difference_in_changes_between_members_as_percent_of_their_mean_size": 10.3}, "ωB97M-V against r²SCAN+rVV10": {"on_each_member's_sign": {"agree": 9, "disagree": 0}, "on_each_pair's_order": {"agree": 34, "disagree": 1, "too_close_to_tell": 1}, "mean_difference": 0.102, "mean_absolute_difference_as_percent_of_the_mean_size": 4.1, "mean_absolute_difference_in_changes_between_members_as_percent_of_their_mean_size": 9.0}, "RPBE against r²SCAN+rVV10": {"on_each_member's_sign": {"agree": 9, "disagree": 0}, "on_each_pair's_order": {"agree": 27, "disagree": 5, "too_close_to_tell": 4}, "mean_difference": -1.77, "mean_absolute_difference_as_percent_of_the_mean_size": 70.9, "mean_absolute_difference_in_changes_between_members_as_percent_of_their_mean_size": 45.9}}}]}